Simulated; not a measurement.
{"what": "One Ar atom of 25 eV hits fluorinated monoclinic HfO₂(-111), with 18.3 F per nm², along the normal, as an ion from a plasma would", "aimed_at": "point 1 of an evenly scattered sequence", "series": "Other records change one of the energy, the projectile, the angle, the aim and the surface.", "method": "Born–Oppenheimer dynamics on r²SCAN forces from plane-wave PAW DFT in VASP, at a cutoff of 400 eV, with the PAW files F_GW_new, Hf_sv_GW, O_GW_new and Ar_GW, the Γ point, Gaussian smearing of 0.08 eV and no dipole correction. Our script moved the atoms by velocity Verlet, with a varying time step. The slab was relaxed in r²SCAN, to forces of 0.04 eV/Å, and starts at rest, with no thermal or zero-point motion. The Ar arrives as a neutral atom with 25 eV far from the surface, and stands for an ion that has been neutralised on its way in. The atoms at the slab's back are on weak springs, with friction and a mass of at least 16 daltons, so that they take up the shock as a deep solid would. Atoms over 4.6 Å to the side of the first contact have a weaker friction, which takes up what would have spread sideways, unless the projectile has touched them or they're off their sites. Spin-polarised states are tried as atoms come loose. They're also tried every 70 steps while a bond is broken. If a trial's state is lower, and the atom or group that gains the moment is loose, that gets the difference back as motion, having been pulled back by too high a state. Otherwise the difference is lost. Whatever comes clear of the slab is taken out of the cell, and its energy is corrected for the rest of its way by calculating it and the slab apart. The run ends 60 fs after the last atom had 1 eV or was on its way out, or at a limit of time or steps. It goes on for up to 510 fs after the hardest collision while a halogen, or a projectile heavier than He, is driven in and most of the energy is potential, since it may then rebound. If a bond has changed, an atom other than H is over 2 Å from its place, or the slab has gained or lost an atom, it's then relaxed with its back held, which is a sudden quench.", "surface": "The slab was cut from the bulk crystal, with 3 trilayers, of which the lowest is held. Some of the top layer's O were each exchanged for two F, at places that were sought with the learned potential PET-MAD and ranked in r²SCAN+rVV10. That layer is an oxyfluoride, with about a quarter of the F below the surface. Its back has the same ending, which is held too. The cell is Hf₃₆O₄₈F₄₈, over 131 Å², and 10.8 Å thick. Here only 45 atoms count as its back, and the rest are free.", "known_errors": "This is one trajectory, and no yield or mean. The first collision changes smoothly with the aim and the energy, but what leaves and what damage stays can change wholly with a shift of a few tenths of an Å, as a real surface's vibrations would bring. The surface is undamaged, where one under a plasma is soon disordered. The electrons stay in their ground state, so an ion's neutralisation energy and any heating of the electrons are left out. Along the part of its path that lies no more than 1 Å outside the slab, Lindhard and Scharff's formula puts the projectile's loss to them at 2.0 eV (8% of its energy), which is only a rough guide for so slow an atom, and ignores the slab's gap, which should lessen it. The usual cells' sizes and frictions were tested with the learned potential NEP89 and a ZBL repulsion, on 780 impacts of Ar at 25 to 75 eV on 13 surfaces, against cells of about 800 to 1,500 atoms, which for the amorphous ones were wider but no deeper. The projectile's fate was the same in 97%, and the energy that it kept differed by a mean 0.4% of the impact's. Where either cell lost an atom off its top, both lost as many in about 70%. The counts of broken bonds differed by 28% of their mean. This sort of impact hasn't been checked against measurements.", "depths": "Depths count down from the host's top, which is the highest atom of its own elements in the slab at rest, outside any loose molecule, and are negative above that. Bonds are judged by distance.", "first_atoms_near_the_line_of_flight_in_r²SCAN": [{"atom": "F", "depth_Å": -0.96, "off_the_line_by_Å": 1.14, "bonded_to": "2 Hf", "its_shortest_bond_Å": 2.0, "Bader_charge_e": -0.71}, {"atom": "Hf", "depth_Å": 0.48, "off_the_line_by_Å": 1.3, "bonded_to": "3 O and 4 F", "its_shortest_bond_Å": 1.96, "Bader_charge_e": 2.69}, {"atom": "O", "depth_Å": 0.09, "off_the_line_by_Å": 1.92, "bonded_to": "3 Hf", "its_shortest_bond_Å": 1.96, "Bader_charge_e": -1.25}, {"atom": "F", "depth_Å": 1.08, "off_the_line_by_Å": 0.93, "bonded_to": "3 Hf", "its_shortest_bond_Å": 2.13, "Bader_charge_e": -0.78}], "outcome_in_r²SCAN": "The Ar is reflected, and keeps 3.08 eV (12.3% of its energy). Nothing else leaves within 248 fs. Once relaxed, atoms of the slab that have moved by over 1 Å: none. The furthest move is 0.74 Å. Bonds between its remaining atoms that are broken: 1 Hf–F. New ones: none. That is only a rearrangement, within 0.2 eV of the untouched slab's energy.", "the_trajectory_in_r²SCAN": {"fs": 248, "steps": 99, "the_projectile's_greatest_depth_Å": -0.43, "its_closest_approaches_Å": {"F": 1.73, "Hf": 2.01, "O": 2.0}, "what_came_clear": [{"what": "Ar", "through": "the top", "clear_after_fs": 176, "kinetic_energy_far_away_eV": 3.08, "degrees_from_the_normal": 23, "turned_by_degrees": 157, "cost_of_the_rest_of_its_way_when_taken_out_eV": 0.02}], "greatest_kinetic_energy_of_one_of_the_slab's_atoms_eV": {"O": {"in_the_trajectory": 1.4, "from_a_head-on_collision_of_two_free_atoms": 20.42}, "Hf": {"in_the_trajectory": 1.79, "from_a_head-on_collision_of_two_free_atoms": 14.94}, "F": {"in_the_trajectory": 5.59, "from_a_head-on_collision_of_two_free_atoms": 21.84}}, "where_the_energy_is_at_the_end_eV": {"the_motion_of_all_that_left": 3.08, "the_motion_of_all_that_stayed": 8.32, "potential_energy": 9.14, "taken_up_by_friction": 4.94, "lost_by_the_total's_error": -0.47}, "some_steps": {"columns": ["fs", "the projectile's depth, Å", "its kinetic energy, eV", "its nearest atom, Å", "the slab's kinetic energy, eV", "the potential energy, eV"], "rows": [[1.2, -4.0, 25.02, "F 3.25", 0.0, -0.02], [7.1, -3.35, 24.91, "F 2.65", 0.0, 0.1], [13.1, -2.7, 23.71, "F 2.10", 0.04, 1.25], [19.4, -2.06, 18.53, "F 1.74", 1.35, 5.15], [20.7, -1.93, 17.17, "F 1.73", 2.22, 5.65], [26.8, -1.44, 13.28, "F 1.97", 5.82, 5.87], [37.3, -0.79, 5.71, "O 2.00", 6.66, 12.7], [56.1, -0.43, 1.74, "F 2.26", 10.16, 13.11], [98.1, -1.35, 2.91, "F 2.43", 7.93, 13.64], [116.1, -1.97, 3.09, "F 2.59", 9.39, 11.52], [134.1, -2.61, 3.11, "F 2.90", 9.24, 11.21], [170.1, -3.9, 3.1, "F 3.53", 9.86, 9.59], [212.1, null, null, null, 8.7, 9.74]]}}, "the_hardest_collision": {"about": "The step with the greatest force on the projectile, before anything had left. Its potential energy counts from the slab at rest and the projectile far away, and is a single point in each method on r²SCAN's structures.", "fs": 20.7, "depth_Å": -1.93, "nearest_atom": "F", "distance_Å": 1.73, "r²SCAN_force_eV_per_Å": 17.4, "the_projectile's_kinetic_energy_eV": 17.17, "potential_energy_eV": {"r²SCAN": 5.65, "r²SCAN+rVV10": 5.47, "PBEsol": 5.31, "RPBE": 6.24}, "the_methods'_spread": "0.93 eV, which is 4% of the impact's energy"}, "afterwards": {"about": "The slab was relaxed in r²SCAN to forces of 0.07 eV/Å, which can leave a few tenths of an eV of strain. The lasting energy is that of this slab, and of each atom or group that was taken out, relaxed and at rest, over the untouched slab's and the free projectile's. The other methods' are single points on r²SCAN's structures.", "lasting_energy_eV (negative is downhill)": {"r²SCAN": -0.01, "r²SCAN+rVV10": 0.02, "PBEsol": 0.01, "RPBE": -0.15}, "methods_on_its_sign": "too near zero to tell"}, "starting_structure": {"about": "36 atoms at and beneath the first contact, relaxed in r²SCAN. All places are in Cartesian Å, with x and y from the aim, and z from the host's top. The line of flight crosses x = y = 0 at z = 3.78.", "cell": [[11.87, 0.0, 0.0], [-4.945, 11.033, 0.0], [0.0, 0.0, 24.8]], "r²SCAN_gap_on_these_k-points_eV": 5.22, "atoms": ["F -0.35 3.53 1.78", "F -1.01 -3.82 1.78", "F 1.84 -3.21 1.19", "F -3.76 0.47 1.19", "F 0.22 -1.12 0.96", "F 2.80 -0.61 0.89", "F -2.80 3.07 0.89", "F 1.07 1.84 0.64", "F -2.29 -2.15 0.33", "F 3.97 1.53 0.33", "Hf -0.69 3.01 0.00", "Hf -1.35 -4.34 0.00", "O -1.52 1.18 -0.09", "O 4.09 -2.50 -0.09", "Hf 1.99 -2.06 -0.30", "Hf -3.61 1.62 -0.29", "Hf -1.10 -0.69 -0.48", "F -0.04 -2.76 -0.73", "F 0.62 4.60 -0.72", "Hf 2.21 1.47 -0.98", "Hf -4.06 -2.20 -0.98", "F 0.90 -0.24 -1.08", "O -3.17 -0.35 -1.21", "O 3.09 3.33 -1.21", "O 3.35 -0.26 -1.43", "O -2.25 3.42 -1.43", "O 0.46 2.26 -1.71", "O -1.10 -1.10 -2.42", "O 1.71 -2.06 -2.73", "O 2.50 1.56 -3.08", "Hf -2.79 -0.16 -3.35", "O -1.51 1.39 -3.54", "Hf 2.99 -0.50 -3.55", "Hf 0.44 2.02 -3.77", "Hf -0.03 -2.00 -3.97", "O 0.94 -0.04 -4.25"]}, "run_times": ["r²SCAN relaxation in VASP (132 atoms): 1,731 s on 32 vCPUs (AMD EPYC).", "single points of a free atom or molecule in VASP, in several spin states (r²SCAN) (1 atoms): 32 s on 16 vCPUs (AMD EPYC).", "a leg of a r²SCAN trajectory in VASP, 2 runs (133 atoms): 3,859 to 7,686 s each on 32 vCPUs (AMD EPYC, Intel Xeon).", "single points in VASP (r²SCAN, r²SCAN+rVV10, PBEsol, RPBE), 3 runs (132 to 133 atoms): 383 to 494 s each on 32 vCPUs (AMD EPYC).", "single points of a free atom or molecule in VASP, in several spin states (r²SCAN, r²SCAN+rVV10, PBEsol, RPBE) (1 atoms): 54 s on 16 vCPUs (AMD EPYC).", "r²SCAN relaxation in VASP, after an impact (132 atoms): 2,910 s on 32 vCPUs (AMD EPYC).", "r²SCAN single point in VASP, with Bader's charges by critic2 (132 atoms): 262 s on 32 vCPUs (AMD EPYC)."]}